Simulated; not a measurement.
{"formula": "HfAgGe", "space_group": "I4/mmm", "property": "orbital make-up of the electronic states", "method": {"name": "r²SCAN, with Löwdin's projections of the states", "program": "our DFT code", "known_error": "In our tests on 61 crystals, our DFT code and VASP agreed within 0.05 eV on a centre and 1 point on a share nine times in ten, but another choice of orbitals often changes a share by 10 to 60% of itself, and typically moves a centre by 0.1 eV, or by 0.3 for an early metal's d and 0.7 for a metal's p."}, "notes": ["Our DFT code projects the states on free atoms' orbitals, made orthogonal by Löwdin's method, and our own script averages over energy, so counts and shares are approximate.", "A shell's centre is the mean energy of the middle 80% of its filled states, over all its element's atoms, and its marks are the means around their 10% and 90% points. Its count includes its share of the bonds, so a formally empty shell has one too.", "Energies are from the Fermi level, and states are counted down to −12 eV, or −17 for Hf 5d, Ge 4s and Ge 4p. A shell may have gaps between its marks, so its centre is a mean and needn't be a level. Weight in a distant band can pull a mark far out, and the centre too.", "Densities of states are of both spins, and are converged to about 5%, except beside narrow peaks and in dips. Those at the Fermi level are averaged over about 0.1 eV, so beside a steep edge they take in its tail.", "The rest of the states lies in shells that aren't named, such as most elements' outer s, or in no orbital, as between the atoms. Most metals' empty p shells aren't projected on, so their neighbours' counts and shares take in part of that weight.", "These states are calculated without spin–orbit coupling, which would split Hf 5d."], "structure": {"cell": {"a": 3.869, "c": 14.478}, "sites": [["Hf", "4e", 0, 0, 0.1735], ["Ag", "4c", 0, 0.5, 0], ["Ge", "4e", 0, 0, 0.3595]], "relaxed_in": "r²SCAN", "starting_structure": "a guess, made by putting other elements into another crystal's structure, and relaxing or resizing it with learned potentials"}, "values": {"filled_shells": {"Hf 5d": {"electrons_per_atom": 3.1, "centre_eV": -2.43, "lower_mark_eV": -7.1, "upper_mark_eV": -0.6}, "Ag 4d": {"electrons_per_atom": 9.8, "centre_eV": -5.3, "lower_mark_eV": -6.5, "upper_mark_eV": -3.6}, "Ge 4s": {"electrons_per_atom": 1.4, "centre_eV": -9.27, "lower_mark_eV": -10.5, "upper_mark_eV": -4.7}, "Ge 4p": {"electrons_per_atom": 3.2, "centre_eV": -3.27, "lower_mark_eV": -6.1, "upper_mark_eV": -1.1}}, "states_at_the_fermi_level_per_eV_per_atom": 0.23, "mean_states_per_eV_per_atom_in_ranges_from_the_fermi_level": {"−1.5 to 0 eV": 0.45, "−0.3 to 0 eV": 0.24, "0 to 0.3 eV": 0.24, "0 to 1.5 eV": 0.32}, "shares_at_the_fermi_level_percent": {"Hf 5d": 63, "Ge 4p": 18, "Ag 4d": 6, "Ge 4s": 1, "the rest": 11}, "states_at_the_fermi_level_per_eV_per_atom_of_its_element": {"Hf 5d": 0.44, "Ag 4d": 0.045, "Ge 4s": 0.01, "Ge 4p": 0.13}}, "ground_state": {"method": "r²SCAN", "program": "our DFT code", "energy_above_hull_meV_per_atom": 64, "magnetic_order": "none"}, "notes_on_the_results": {"notes": ["Within 1.5 eV of the Fermi level the density of states, per eV and atom and averaged over about 0.1 eV, is highest (0.62) at the lower end of that range. Within 1.5 eV of the Fermi level it is lowest (0.23) at the Fermi level."]}, "run_times": {"this_property": ["Our DFT code, r²SCAN single point with density of states (6 atoms, 10×10×10 k-mesh, 18×18×18 k-mesh for the density of states): 43 s on 16 vCPUs (Intel Xeon)."]}}